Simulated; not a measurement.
{"series": "Pairs of an interstitial C with a defect between the sites in 4H-SiC, at the charge -1", "what_changes": "the partner", "about": "These values are gathered from the members' own records, and the series may have further members that aren't given here. A pair of members is compared in the methods that have both. The methods disagree on it if two put it in opposite orders, each by more than any stated margin, and it's otherwise too close to tell if one is within that margin. Signs are counted likewise. A percentage is null where the mean size is within the margin. Agreement between methods doesn't show that they're right.", "quantities": [{"quantity": "the relaxation volume with the Fermi level tied to the valence band's edge, in Å³", "methods_and_checks": ["Plane-wave PAW DFT, from supercells' stresses, with each method on its own lattice. Against measurements, and as a share of their mean size, HSE06 missed the volumes of 12 dopants in Si, Ge, GaAs and diamond by 20% on average, the pressure shifts of 16 levels in Si, Ge, GaAs and InP by 19%, and the traceless dipoles of 6 defects in Si and diamond by 26%, with every clear sign right. Most of those levels' shifts are largely the band's own. No other host was checked, and so no oxide or nitride."], "members": [{"member": "an interstitial F", "HSE06": 17.3, "DD-r²SCAN": 17.5, "r²SCAN": 17.8}, {"member": "an interstitial H", "HSE06": 13.4, "DD-r²SCAN": 13.8, "r²SCAN": 13.9}, {"member": "an interstitial N", "HSE06": 19.4, "DD-r²SCAN": 19.7, "r²SCAN": 19.9}], "agreement": {"margin": 0.7, "all methods": {"on_each_member's_sign": {"agree": 3, "disagree": 0}, "on_each_pair's_order": {"agree": 3, "disagree": 0}}, "DD-r²SCAN against HSE06": {"on_each_member's_sign": {"agree": 3, "disagree": 0}, "on_each_pair's_order": {"agree": 3, "disagree": 0}, "mean_difference": 0.3, "mean_absolute_difference_as_percent_of_the_mean_size": 1.8, "mean_absolute_difference_in_changes_between_members_as_percent_of_their_mean_size": 3.3}, "r²SCAN against HSE06": {"on_each_member's_sign": {"agree": 3, "disagree": 0}, "on_each_pair's_order": {"agree": 3, "disagree": 0}, "mean_difference": 0.5, "mean_absolute_difference_as_percent_of_the_mean_size": 3.0, "mean_absolute_difference_in_changes_between_members_as_percent_of_their_mean_size": 0.0}}}]}